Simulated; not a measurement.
{"material": "amorphous Si₆₁Y₂₆Al₁₃ oxide", "family": "silicate, aluminate and oxynitride glasses", "design": {"Al": 13, "Mg": 0, "Sr": 0, "La": 0, "Y": 26, "Sc": 0, "Ta": 0, "Ti": 0, "nitrogen": 0}, "nominal_atomic_percent": {"Si": 21.75, "Y": 9.27, "Al": 4.63, "O": 64.35}, "method": "One small cell of this glass, which a learned potential quenched from the melt. r²SCAN in the DFT code relaxed the atoms without spin, in a cell whose volume the potential had set, and HSE06 was run on the result. A gap lies between a cell's highest filled and lowest empty levels at Γ, so tail and defect states count. The formation energy is from the elements' crystals and O₂ and N₂ molecules, with no correction. The quench is many orders of magnitude faster than any real melt's, and the glass has no hydrogen or pores, so a deposited film may be denser or lighter. This composition may crystallise or unmix when it is really melted.", "check_against_measurements": "None of these values has been checked against measurements.", "atoms_in_the_cell": {"Al": 4, "O": 52, "Si": 17, "Y": 8}, "shows_crystalline_order": false, "formation_energy_ev_per_atom": -3.189, "r2scan_gap_ev": 5.199, "hse06_gap_ev": 6.272, "relaxation": {"converged": true, "steps": 8, "energy_change_ev": -0.091, "largest_force_left_ev_per_angstrom": 0.014}, "structure_from_the_learned_potential": {"cubic_cell_side_angstrom": 10.437, "positions_angstrom": {"Al": [[8.997, 9.375, 10.135], [0.688, 9.691, 5.06], [1.268, 4.873, 6.83], [4.548, 4.997, 9.143]], "O": [[3.015, 4.5, 9.755], [9.365, 9.334, 5.053], [9.761, 2.237, 2.56], [4.538, 6.701, 8.717], [7.38, 9.126, 9.609], [0.52, 1.165, 8.76], [5.933, 0.845, 9.173], [0.401, 5.163, 5.243], [0.905, 6.23, 7.904], [8.542, 4.192, 3.994], [2.844, 0.798, 9.725], [0.516, 4.677, 0.206], [7.887, 3.365, 1.347], [10.421, 9.075, 9.143], [4.441, 1.888, 6.467], [2.15, 8.193, 2.292], [6.875, 8.496, 5.51], [7.395, 6.275, 1.681], [6.251, 0.033, 1.259], [4.94, 9.595, 4.156], [1.807, 2.55, 0.795], [4.496, 2.239, 0.819], [3.0, 5.448, 6.644], [9.251, 7.919, 0.718], [5.263, 4.988, 2.513], [8.373, 3.055, 8.963], [1.082, 0.608, 6.104], [5.251, 3.67, 8.278], [4.693, 7.025, 5.278], [10.003, 6.425, 2.654], [0.729, 10.144, 3.269], [8.162, 8.304, 3.122], [3.287, 5.23, 4.159], [5.822, 4.907, 10.405], [5.291, 4.42, 5.758], [4.025, 2.78, 3.384], [2.224, 9.583, 8.161], [7.379, 1.737, 3.398], [1.136, 10.054, 0.602], [6.957, 2.608, 6.687], [1.564, 8.172, 5.31], [9.396, 1.916, 6.787], [1.227, 3.17, 7.177], [3.043, 0.407, 1.982], [8.647, 6.633, 5.144], [4.749, 9.15, 9.803], [8.761, 4.491, 6.662], [4.491, 9.028, 6.736], [4.919, 7.099, 0.933], [9.024, 0.458, 0.58], [2.563, 7.588, 9.976], [2.615, 4.75, 1.932]], "Si": [[5.245, 8.603, 5.365], [9.189, 5.091, 5.201], [8.713, 7.137, 2.045], [5.424, 3.103, 6.745], [1.279, 10.203, 9.351], [8.336, 2.994, 2.888], [2.02, 4.175, 0.514], [4.162, 7.643, 10.025], [5.898, 5.844, 1.295], [1.792, 9.725, 2.067], [4.164, 5.523, 5.509], [6.147, 9.983, 10.16], [8.371, 3.038, 7.327], [0.529, 1.706, 7.155], [3.092, 1.494, 0.707], [8.27, 8.166, 4.805], [3.863, 4.273, 2.93]], "Y": [[0.553, 6.867, 9.914], [1.472, 6.657, 3.645], [5.176, 0.965, 3.022], [4.117, 0.356, 7.926], [6.425, 2.734, 10.215], [9.841, 2.516, 0.249], [8.909, 0.181, 2.735], [2.619, 7.696, 7.244]]}}, "structure_relaxed_by_dft": {"cubic_cell_side_angstrom": 10.437, "positions_angstrom": {"Al": [[8.985, 9.381, 10.114], [0.671, 9.688, 5.065], [1.265, 4.858, 6.842], [4.553, 5.021, 9.134]], "O": [[3.027, 4.502, 9.743], [9.364, 9.307, 5.093], [9.746, 2.224, 2.547], [4.499, 6.728, 8.738], [7.361, 9.103, 9.621], [0.506, 1.144, 8.754], [5.916, 0.838, 9.182], [0.42, 5.149, 5.245], [0.941, 6.236, 7.901], [8.556, 4.168, 4.006], [2.812, 0.781, 9.728], [0.537, 4.697, 0.211], [7.893, 3.381, 1.348], [10.405, 9.064, 9.121], [4.429, 1.937, 6.457], [2.164, 8.211, 2.331], [6.882, 8.441, 5.537], [7.405, 6.293, 1.654], [6.29, 0.046, 1.272], [4.98, 9.581, 4.153], [1.81, 2.564, 0.788], [4.497, 2.217, 0.831], [2.986, 5.428, 6.608], [9.264, 7.967, 0.757], [5.297, 4.96, 2.489], [8.361, 3.031, 8.951], [1.08, 0.606, 6.105], [5.253, 3.684, 8.275], [4.628, 7.059, 5.354], [9.996, 6.409, 2.645], [0.691, 10.132, 3.26], [8.159, 8.29, 3.151], [3.328, 5.262, 4.126], [5.836, 4.922, 10.384], [5.312, 4.454, 5.761], [4.038, 2.797, 3.402], [2.223, 9.55, 8.156], [7.36, 1.749, 3.37], [1.106, 10.013, 0.596], [6.954, 2.623, 6.666], [1.561, 8.171, 5.292], [9.379, 1.882, 6.775], [1.194, 3.158, 7.209], [3.021, 0.407, 1.976], [8.675, 6.605, 5.148], [4.726, 9.159, 9.855], [8.81, 4.464, 6.674], [4.52, 9.086, 6.741], [4.905, 7.084, 0.954], [9.015, 0.475, 0.552], [2.542, 7.597, 10.054], [2.652, 4.756, 1.904]], "Si": [[5.265, 8.618, 5.386], [9.212, 5.068, 5.207], [8.715, 7.156, 2.055], [5.426, 3.129, 6.739], [1.279, 10.182, 9.34], [8.336, 2.992, 2.884], [2.036, 4.183, 0.501], [4.146, 7.654, 10.063], [5.905, 5.845, 1.281], [1.767, 9.723, 2.063], [4.159, 5.525, 5.5], [6.143, 9.982, 10.174], [8.372, 3.016, 7.317], [0.508, 1.692, 7.152], [3.081, 1.494, 0.704], [8.286, 8.137, 4.827], [3.881, 4.274, 2.914]], "Y": [[0.552, 6.89, 9.888], [1.473, 6.655, 3.629], [5.173, 0.96, 2.998], [4.115, 0.398, 7.922], [6.42, 2.741, 10.202], [9.845, 2.526, 0.249], [8.872, 0.178, 2.696], [2.667, 7.692, 7.199]]}}, "run_times": ["a learned potential's quench at 7 K/ps in LAMMPS, 4 melts to a run, 4 runs (401 atoms): 2,961 to 3,588 s each on 4 vCPUs (AMD EPYC).", "a learned potential's quench of 6 small cells in LAMMPS (81 atoms): 207 s on 4 vCPUs (AMD EPYC).", "r²SCAN relaxation, 6 runs (79 to 84 atoms): 24 to 106 s each on 16 vCPUs (AMD EPYC, Intel Xeon).", "r²SCAN single point, 6 runs (79 to 84 atoms): 8 to 12 s each on 16 vCPUs (Intel Xeon).", "HSE06 single point, 6 runs (79 to 84 atoms): 21 to 36 s each on 16 vCPUs (Intel Xeon)."]}